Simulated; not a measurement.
{"series": "Wet etching by HF₂⁻, with 2 further water molecules: Si(OH)₃ bound to another Si through O", "what_changes": "the group that leaves", "about": "These values are gathered from the members' own records, and the series may have further members that aren't given here. A pair of members is compared in the methods that have both. The methods disagree on it if two put it in opposite orders, each by more than any stated margin, and it's otherwise too close to tell if one is within that margin. Signs are counted likewise. A percentage is null where the mean size is within the margin. Agreement between methods doesn't show that they're right.", "quantities": [{"quantity": "the free-energy barrier at 25 °C, in kJ/mol, as the largest rise from the separate reactants, their complex or an intermediate", "methods_and_checks": ["Each cluster is a free molecule, whose name gives the bond that breaks after a dash, or as atoms 1 and 2 of its SMILES, and one step's rate isn't a film's etch rate. The functionals' values are def2-TZVPD single points by PySCF 2.15.1, in SMD water unless another continuum is named, on B3LYP-D4's structures, which a learned potential proposed, and with B3LYP-D4's vibrations. Any CCSD(T) is Psi4 1.11's DLPNO, with MP2's correction to the basis limit and ωB97M-V's solvation. The separate reactants are the cluster alone, and the etchant with its waters, each at 1 mol/L but for water, which is pure. Every method's barrier is along the path whose top is the lowest found by ωB97M-V, though it may start from a minimum beside that path, and every method's highest free energy is on that same path, which needn't be the lowest by the other methods. These calculations missed their check against measurements. ωB97M-V's barriers are 13 kJ/mol (17%) off on average for molecules in water, and order 49 of 53 clearly different pairs rightly, but its differences are about as far off as the measured ones are large. Against films' etch rates it's 27 kJ/mol (30%) off for Si, Ge and their compounds, and 44 (54%) too low for metals' oxides. It orders only 24 of 35 clear pairs of films rightly, and wrongly makes nitride faster than silica in dilute HF, and Ge slower than Si in H₂O₂."], "members": [{"member": "Si(OH)₃–OSiH₃", "note": "Associative.", "ωB97M-V": 50.0, "PBE0-D3(BJ)": 55.2, "r²SCAN-D4": 46.8, "LC-ωPBE-D3(BJ)": 59.8, "CCSD(T)": 55.7, "ωB97M-V in C-PCM": 47.9}, {"member": "Si(OH)₃–OSi(OH)₃", "note": "Associative.", "ωB97M-V": 42.7, "PBE0-D3(BJ)": 50.5, "r²SCAN-D4": 46.9, "LC-ωPBE-D3(BJ)": 50.9, "ωB97M-V in C-PCM": 45.3}], "agreement": {"margin": 4.0, "all methods": {"on_each_member's_sign": {"agree": 2, "disagree": 0}, "on_each_pair's_order": {"agree": 0, "disagree": 0, "too_close_to_tell": 1}}, "PBE0-D3(BJ) against ωB97M-V": {"on_each_member's_sign": {"agree": 2, "disagree": 0}, "on_each_pair's_order": {"agree": 1, "disagree": 0}, "mean_difference": 6.5, "mean_absolute_difference_as_percent_of_the_mean_size": 14.0, "mean_absolute_difference_in_changes_between_members_as_percent_of_their_mean_size": 35.6}, "r²SCAN-D4 against ωB97M-V": {"on_each_member's_sign": {"agree": 2, "disagree": 0}, "on_each_pair's_order": {"agree": 0, "disagree": 0, "too_close_to_tell": 1}, "mean_difference": 0.5, "mean_absolute_difference_as_percent_of_the_mean_size": 8.0, "mean_absolute_difference_in_changes_between_members_as_percent_of_their_mean_size": 101.4}, "LC-ωPBE-D3(BJ) against ωB97M-V": {"on_each_member's_sign": {"agree": 2, "disagree": 0}, "on_each_pair's_order": {"agree": 1, "disagree": 0}, "mean_difference": 9.0, "mean_absolute_difference_as_percent_of_the_mean_size": 19.4, "mean_absolute_difference_in_changes_between_members_as_percent_of_their_mean_size": 21.9}, "ωB97M-V in C-PCM against ωB97M-V": {"on_each_member's_sign": {"agree": 2, "disagree": 0}, "on_each_pair's_order": {"agree": 0, "disagree": 0, "too_close_to_tell": 1}, "mean_difference": 0.25, "mean_absolute_difference_as_percent_of_the_mean_size": 5.1, "mean_absolute_difference_in_changes_between_members_as_percent_of_their_mean_size": 64.4}}}, {"quantity": "the path's highest free energy above the separate reactants at 25 °C, in kJ/mol", "methods_and_checks": ["Each cluster is a free molecule, whose name gives the bond that breaks after a dash, or as atoms 1 and 2 of its SMILES, and one step's rate isn't a film's etch rate. The functionals' values are def2-TZVPD single points by PySCF 2.15.1, in SMD water unless another continuum is named, on B3LYP-D4's structures, which a learned potential proposed, and with B3LYP-D4's vibrations. Any CCSD(T) is Psi4 1.11's DLPNO, with MP2's correction to the basis limit and ωB97M-V's solvation. The separate reactants are the cluster alone, and the etchant with its waters, each at 1 mol/L but for water, which is pure. Every method's barrier is along the path whose top is the lowest found by ωB97M-V, though it may start from a minimum beside that path, and every method's highest free energy is on that same path, which needn't be the lowest by the other methods. These calculations missed their check against measurements. ωB97M-V's barriers are 13 kJ/mol (17%) off on average for molecules in water, and order 49 of 53 clearly different pairs rightly, but its differences are about as far off as the measured ones are large. Against films' etch rates it's 27 kJ/mol (30%) off for Si, Ge and their compounds, and 44 (54%) too low for metals' oxides. It orders only 24 of 35 clear pairs of films rightly, and wrongly makes nitride faster than silica in dilute HF, and Ge slower than Si in H₂O₂."], "members": [{"member": "Si(OH)₃–OSiH₃", "ωB97M-V": 50.0, "PBE0-D3(BJ)": 55.2, "r²SCAN-D4": 46.8, "LC-ωPBE-D3(BJ)": 59.8, "CCSD(T)": 55.7, "ωB97M-V in C-PCM": 47.9}, {"member": "Si(OH)₃–OSi(OH)₃", "ωB97M-V": 41.7, "PBE0-D3(BJ)": 44.3, "r²SCAN-D4": 32.4, "LC-ωPBE-D3(BJ)": 50.9, "ωB97M-V in C-PCM": 41.5}], "agreement": {"margin": 4.0, "all methods": {"on_each_member's_sign": {"agree": 2, "disagree": 0}, "on_each_pair's_order": {"agree": 1, "disagree": 0}}, "PBE0-D3(BJ) against ωB97M-V": {"on_each_member's_sign": {"agree": 2, "disagree": 0}, "on_each_pair's_order": {"agree": 1, "disagree": 0}, "mean_difference": 3.9, "mean_absolute_difference_as_percent_of_the_mean_size": 8.5, "mean_absolute_difference_in_changes_between_members_as_percent_of_their_mean_size": 31.3}, "r²SCAN-D4 against ωB97M-V": {"on_each_member's_sign": {"agree": 2, "disagree": 0}, "on_each_pair's_order": {"agree": 1, "disagree": 0}, "mean_difference": -6.25, "mean_absolute_difference_as_percent_of_the_mean_size": 13.6, "mean_absolute_difference_in_changes_between_members_as_percent_of_their_mean_size": 73.5}, "LC-ωPBE-D3(BJ) against ωB97M-V": {"on_each_member's_sign": {"agree": 2, "disagree": 0}, "on_each_pair's_order": {"agree": 1, "disagree": 0}, "mean_difference": 9.5, "mean_absolute_difference_as_percent_of_the_mean_size": 20.7, "mean_absolute_difference_in_changes_between_members_as_percent_of_their_mean_size": 7.2}, "ωB97M-V in C-PCM against ωB97M-V": {"on_each_member's_sign": {"agree": 2, "disagree": 0}, "on_each_pair's_order": {"agree": 1, "disagree": 0}, "mean_difference": -1.15, "mean_absolute_difference_as_percent_of_the_mean_size": 2.5, "mean_absolute_difference_in_changes_between_members_as_percent_of_their_mean_size": 22.9}}}]}